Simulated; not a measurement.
{"material": "C2/c Y₂GeO₅(10-1) on P2₁/c Ag₂SiS₃(001)", "family": "junctions of semiconductors and insulators", "design": {"substrate": "Ag2SiS3", "film": "Y2GeO5", "fit": 1}, "method": "One abrupt interface between two stoichiometric slabs in vacuum, at 0 K, with the film strained to the substrate. Indices are on the axes of each space group's standard setting. Each crystal was relaxed beforehand in r²SCAN+rVV10 in VASP. The learned potential PET-MAD ranked its faces and endings, and with D3 chose the arrangement, and but for magnetic metals and some other magnets set the film's thinning and inner displacements and each slab's far face, which DFT holds as they are. r²SCAN+rVV10 in our DFT code (PAW, 480 eV, dipole correction) relaxed up to 6 Å on each side of the interface, and the same atoms of each slab alone, for up to three pairs of endings. The values are those of the pair with the highest work of separation less the cost of its two cuts, which is the potential's less what the bare slabs gain in DFT. Band edges are those of the unstrained bulk crystals in HSE06, plus any spin–orbit shift from r²SCAN in VASP, lined up by the atoms' potentials in each slab's middle, and followed to the interface along any field there.", "check_against_measurements": {"summary": "The valence offsets were compared with published measurements on 103 pairs, whatever face was measured, and the conduction offsets on 40, many of them derived from measured gaps. They were 0.91 and 0.93 eV off (root mean square). Half of the valence offsets were within 0.38 eV, but 19 missed by over 1 eV, and the worst by 3.9 eV. Sorted afterwards, those with a face that is said to be made neutral by a partly filled plane, or with a warning of a field, did no better than predicting no change, and those with a gap of over 6 eV were about 1.2 eV off. The work and the dipole are unchecked. About a fifth of the library was added after this comparison: most of its magnets, ordered alloys and semimetals, every crystal of over 24 atoms, and those with Pr, Nd or a noble gas.", "properties": {"valence offset": {"bar": "missed, with a mean error in a change of 0.92 eV, against a bar of 0.35 and 1.76 for predicting no change", "least_change_taken_as_resolved": "0.95 eV"}, "conduction offset": {"bar": "missed, with a mean error in a change of 0.70 eV, against a bar of 0.35 and 1.42 for predicting no change", "least_change_taken_as_resolved": "0.95 eV"}}}, "known_limit": "Our DFT code often warns that a k-mesh, which is shifted off Γ, lacks the crystal's symmetry. For 107 bulk crystals with that warning, the HSE06 gaps were within 0.1 eV of VASP's. Its effect on the slabs is untested.", "warnings": ["Only those faces of Y₂GeO₅ that have small cells were tried, so it may have one of lower energy.", "Nothing tests how far the two crystals would react in time, or whether this interface could be grown. Other faces, endings or oxygen contents can give very different values."], "caution": "Some of these results are doubtful; see the notes after them.", "substrate": {"formula": "Ag2SiS3", "space_group": "P2_1/c", "lattice_lengths_A": [6.587, 6.612, 13.043], "face": "(001)", "cells_in_the_ending": 1, "outer_planes_before_relaxing": "Ag, S₂ at 1.2 Å, Ag at 1.7 Å, Si₂S at 2.8 Å (the cut goes through a plane of Ag₂, and leaves it partly filled, with Ag)", "on_the_relaxed_bare_face": "each element's outermost atom lies at a depth of 0.0 Å for Ag, 0.1 Å for S and 2.0 Å for Si", "hse06_gap_eV": 2.51, "r2scan_rvv10_gap_without_spin_orbit_coupling_eV": 1.82, "spin_orbit_coupling_included": true, "bare_ionisation_energy_eV": 6.12, "bare_electron_affinity_eV": 3.62}, "film": {"formula": "Y2GeO5", "space_group": "C2/c", "lattice_lengths_A": [14.874, 6.804, 10.409], "face": "(10-1)", "cells_in_the_ending": 1, "outer_planes_before_relaxing": "O₂, Y₂O₂ at 0.4 Å, Ge₂O₂ at 1.0 Å, Y₂O₂ at 1.9 Å", "on_the_relaxed_bare_face": "each element's outermost atom lies at a depth of 0.0 Å for O, 0.8 Å for Y and 1.0 Å for Ge", "note": "The lattice lengths are the unstrained crystal's, and the bare levels the strained film's.", "hse06_gap_eV": 5.86, "r2scan_rvv10_gap_without_spin_orbit_coupling_eV": 4.73, "spin_orbit_coupling_included": true, "bare_ionisation_energy_eV": 7.82, "bare_electron_affinity_eV": 1.96}, "fit": "1 cell of Y₂GeO₅(10-1) on 2 of Ag₂SiS₃(001), with [010] along [010], in 87.1 Å² and 224 atoms; the film is strained by +2.3% and −2.8% in the plane and +0.1% along its normal", "values": {"valence_offset_eV": -1.98, "conduction_offset_eV": 1.37, "work_of_separation_J_per_m2": 0.74, "shortest_distance_across_A": 2.2, "interface_dipole_eV": -0.28, "alignment": "straddling (type I), with the lower conduction edge in Ag₂SiS₃ and the higher valence edge in Ag₂SiS₃"}, "standard_errors": {}, "definitions": {"valence_offset_eV": "The film's valence edge less the substrate's.", "conduction_offset_eV": "The film's conduction edge less the substrate's.", "work_of_separation_J_per_m2": "The energy to part the interface into two relaxed slabs, with the film still strained.", "shortest_distance_across_A": "The shortest distance between an atom of the substrate and one of the film.", "interface_dipole_eV": "How far joining raises the film's levels against the substrate's, from where a common vacuum level puts them."}, "search": ["the learned potential PET-MAD, with D3's dispersion, relaxed 64 placings of 2 pairs of endings, and has a work of separation of 0.75 J/m² for this one", "Ag₂SiS₃ ends, before relaxing and in one cell of its face, in Ag, S₂ at 1.2 Å, Ag at 1.7 Å, Si₂S at 2.8 Å (the cut goes through a plane of Ag₂, and leaves it partly filled, with Ag)", "Y₂GeO₅ ends, before relaxing and in one cell of its face, in O₂, Y₂O₂ at 0.4 Å, Ge₂O₂ at 1.0 Å, Y₂O₂ at 1.9 Å"], "other_endings": ["in the same DFT with Ag₂SiS₃ ending in Ag, S₂ at 1.1 Å, Ag at 1.6 Å, Si₂S at 2.8 Å (the cut goes through a plane of Ag₂, and leaves it partly filled, with Ag), which ranks 0.00 J/m² behind: valence offset −1.98 eV, conduction offset +1.37 eV, dipole −0.29 eV and work of separation 0.74 J/m², with a bare ionisation energy of 6.12 eV for Ag₂SiS₃ and O–Ag nearest across (its joined cell's furthest atom, of Ag, moved 3.45 Å; less sure, for a rearranged joined cell and a rearranged bare slab)", "another pair of endings ties with the first, in this ranking or in the potential's alone, so its values could have come first"], "bonding": "shortest distance across 2.20 Å (O–Ag, the film's atom first); contacts within 1.17 times their covalent radii and 0.7 Å of both atoms' shortest: O–Ag 4.6 per nm² at 2.20–2.43 Å, Y–S 4.6 per nm² at 2.77–3.28 Å", "structure": {"cell_A": [[0.0, 6.612, 0.0], [-13.175, 0.0, 0.0], [0.0, 0.0, 56.0]], "symbols": "Ag S S Ag S Si Si S Ag S S Ag Ag S S Ag S Si Si S Ag S S Ag Ag S S Ag S Si Si S Ag S S Ag Ag S S Ag S Si Si S Ag S S Ag Ag S S Ag S Si Si S Ag S S Ag Ag S S Ag S Si Si S Ag S S Ag Ag S S Ag S Si Si S Ag S S Ag Ag S S Ag S Si Si S Ag S S Ag O O O O Y Y O O Ge Ge Y Y O O O O O O O O Y Y Ge Ge O O Y Y O O O O O O O O Y Y O O Ge Ge Y Y O O O O O O O O Y Y Ge Ge O O Y Y O O O O O O O O Y Y O O Ge Ge Y Y O O O O O O O O Y Y Ge Ge O O Y Y O O O O O O O O Y Y O O Ge Ge Y Y O O O O O O O O Y Y Ge Ge O O Y Y O O O O", "substrate_atoms": 96, "positions_from_the_learned_potential_A": [[-5.54, 6.54, 6.66], [-0.57, 1.67, 6.73], [-4.02, 4.67, 6.88], [-6.26, 3.82, 7.66], [-3.5, 1.17, 8.44], [-1.34, 1.03, 8.57], [-3.39, 5.61, 8.64], [-1.24, 5.49, 8.89], [-4.86, 2.57, 10.03], [-0.69, 2.0, 10.32], [-4.34, 4.99, 10.42], [-2.39, 3.53, 11.51], [-5.78, 0.22, 11.55], [-3.85, 1.68, 12.64], [-0.91, 5.32, 12.69], [-3.32, 5.88, 13.17], [-0.4, 2.18, 14.13], [-4.83, 2.28, 14.39], [-0.29, 4.33, 14.43], [-4.72, 4.44, 14.69], [-1.81, 0.73, 15.65], [-4.22, 1.29, 16.13], [-1.28, 4.94, 16.18], [-5.93, 6.39, 17.28], [-2.73, 3.08, 17.31], [-0.8, 1.63, 18.41], [-4.45, 4.6, 18.46], [-0.27, 4.04, 18.94], [-3.94, 1.13, 19.9], [-1.78, 1.03, 20.16], [-3.83, 5.59, 20.2], [-1.67, 5.48, 20.45], [-5.34, 2.57, 21.42], [-1.17, 2.01, 21.9], [-4.81, 4.98, 21.95], [-2.88, 3.53, 23.04], [-6.27, 0.22, 23.07], [-4.35, 1.65, 24.05], [-1.29, 5.24, 24.42], [-3.65, 5.93, 24.66], [-0.87, 2.06, 25.62], [-5.32, 2.18, 25.82], [-0.72, 4.16, 26.14], [-5.05, 4.32, 26.14], [-2.15, 0.44, 27.13], [-4.72, 0.9, 27.33], [-1.49, 4.62, 28.02], [-4.0, 4.72, 28.37], [-12.12, 6.54, 6.66], [-7.16, 1.67, 6.73], [-10.61, 4.67, 6.88], [-12.85, 3.82, 7.66], [-10.09, 1.17, 8.44], [-7.93, 1.03, 8.57], [-9.97, 5.61, 8.64], [-7.83, 5.49, 8.89], [-11.44, 2.57, 10.03], [-7.28, 2.0, 10.32], [-10.92, 4.99, 10.42], [-8.98, 3.53, 11.51], [-12.37, 0.22, 11.55], [-10.44, 1.68, 12.64], [-7.5, 5.32, 12.69], [-9.9, 5.88, 13.17], [-6.99, 2.18, 14.13], [-11.42, 2.28, 14.39], [-6.88, 4.33, 14.43], [-11.31, 4.44, 14.69], [-8.39, 0.73, 15.65], [-10.8, 1.29, 16.13], [-7.86, 4.94, 16.18], [-12.52, 6.39, 17.28], [-9.32, 3.08, 17.31], [-7.39, 1.63, 18.41], [-11.03, 4.6, 18.46], [-6.86, 4.04, 18.94], [-10.53, 1.13, 19.9], [-8.37, 1.03, 20.16], [-10.42, 5.59, 20.2], [-8.26, 5.48, 20.45], [-11.93, 2.57, 21.42], [-7.75, 2.01, 21.9], [-11.4, 4.98, 21.95], [-9.47, 3.53, 23.04], [-12.86, 0.22, 23.07], [-10.88, 1.6, 24.03], [-7.92, 5.35, 24.37], [-10.33, 5.84, 24.76], [-7.48, 2.27, 25.7], [-11.89, 2.11, 25.78], [-7.24, 4.39, 26.11], [-11.69, 4.23, 26.21], [-8.82, 0.79, 27.19], [-11.34, 0.85, 27.33], [-7.91, 5.15, 27.96], [-10.23, 4.42, 28.31], [-4.31, 4.91, 48.97], [-10.95, 5.17, 48.98], [-7.18, 3.88, 49.34], [-0.57, 6.57, 48.67], [-2.22, 4.9, 48.37], [-8.82, 5.05, 48.46], [-8.41, 0.49, 48.11], [-1.94, 2.79, 48.19], [-5.74, 4.11, 48.39], [-12.3, 5.74, 48.06], [-13.1, 2.15, 47.39], [-6.37, 0.74, 47.29], [-6.55, 5.13, 47.14], [-13.18, 4.44, 47.21], [-11.8, 0.31, 46.85], [-5.27, 2.68, 47.45], [-10.82, 2.77, 46.85], [-4.14, 0.37, 46.66], [-2.84, 4.56, 46.26], [-9.41, 5.21, 46.26], [-9.69, 0.88, 46.3], [-3.2, 2.37, 46.43], [-3.65, 5.89, 45.39], [-10.27, 3.82, 45.56], [-1.0, 2.4, 45.54], [-7.46, 0.56, 45.46], [-7.24, 4.84, 45.0], [-0.62, 4.74, 44.99], [-2.18, 6.38, 44.6], [-8.79, 3.04, 44.96], [-5.0, 5.42, 44.44], [-11.56, 4.16, 44.45], [-10.09, 0.84, 44.03], [-3.55, 2.15, 44.11], [-12.9, 6.48, 43.76], [-6.32, 3.15, 43.71], [-7.87, 1.44, 43.52], [-1.29, 1.53, 43.52], [-0.93, 3.81, 43.04], [-7.53, 5.77, 43.05], [-11.44, 0.47, 43.01], [-4.85, 2.48, 43.01], [-5.35, 5.53, 42.22], [-11.93, 4.02, 42.21], [-12.21, 1.81, 42.15], [-5.6, 1.14, 42.16], [-4.33, 3.56, 41.74], [-10.92, 5.99, 41.74], [-3.14, 6.01, 41.68], [-9.73, 3.58, 41.67], [-8.44, 1.15, 41.27], [-1.88, 1.82, 41.26], [-2.12, 4.04, 41.19], [-8.72, 5.55, 41.2], [-9.21, 2.49, 40.4], [-2.63, 0.48, 40.41], [-6.55, 5.77, 40.37], [-13.12, 3.8, 40.37], [-12.78, 1.52, 39.9], [-6.18, 1.44, 39.9], [-7.74, 3.09, 39.65], [-1.16, 6.42, 39.71], [-10.54, 2.14, 39.36], [-3.94, 0.87, 39.35], [-2.46, 4.12, 38.95], [-9.06, 5.39, 38.96], [-5.26, 3.17, 38.65], [-11.85, 6.46, 38.61], [-0.23, 4.74, 38.41], [-6.83, 4.83, 38.41], [-6.46, 0.5, 37.94], [-13.06, 2.47, 37.94], [-3.8, 3.77, 37.9], [-10.38, 5.78, 37.91], [-10.89, 2.22, 37.12], [-4.29, 0.72, 37.11], [-4.57, 5.11, 37.05], [-11.14, 4.44, 37.05], [-9.87, 0.26, 36.63], [-3.28, 2.69, 36.63], [-8.68, 2.7, 36.57], [-2.09, 0.28, 36.57], [-0.8, 4.46, 36.16], [-7.41, 5.12, 36.16], [-7.66, 0.74, 36.09], [-1.08, 2.25, 36.1], [-1.57, 5.8, 35.3], [-8.16, 3.79, 35.3], [-12.08, 2.46, 35.27], [-5.48, 0.49, 35.26], [-5.14, 4.83, 34.79], [-11.71, 4.74, 34.79], [-0.09, 6.46, 34.63], [-6.68, 3.1, 34.64], [-2.91, 5.42, 34.28], [-9.49, 4.15, 34.25], [-8.0, 0.8, 33.84], [-1.42, 2.16, 33.85], [-10.81, 6.37, 33.46], [-4.23, 3.21, 33.43], [-5.78, 1.41, 33.31], [-12.36, 1.55, 33.32], [-12.08, 3.87, 32.79], [-5.53, 5.7, 32.79], [-9.33, 0.46, 32.81], [-2.75, 2.48, 32.81], [-3.32, 5.44, 32.03], [-9.9, 4.1, 32.0], [-10.16, 1.86, 32.13], [-3.6, 1.08, 32.13], [-2.31, 3.47, 31.42], [-8.89, 6.08, 31.43], [-1.2, 5.97, 31.58], [-7.75, 3.58, 31.48], [-6.36, 1.09, 31.07], [-12.94, 1.86, 31.1], [-13.15, 4.13, 30.88], [-6.55, 5.44, 30.87], [-7.22, 2.43, 30.27], [-0.63, 0.5, 30.36], [-4.46, 5.94, 30.18], [-11.06, 3.56, 30.15], [-10.74, 1.42, 29.98], [-4.12, 1.49, 29.95], [-5.73, 3.26, 29.75], [-12.33, 6.21, 29.93], [-8.6, 1.83, 29.4], [-1.96, 1.11, 29.44]], "relaxed_positions_A": [[-5.54, 6.54, 6.66], [-0.57, 1.67, 6.73], [-4.02, 4.67, 6.88], [-6.26, 3.82, 7.66], [-3.5, 1.17, 8.44], [-1.34, 1.03, 8.57], [-3.39, 5.61, 8.64], [-1.24, 5.49, 8.89], [-4.86, 2.57, 10.03], [-0.69, 2.0, 10.32], [-4.34, 4.99, 10.42], [-2.39, 3.53, 11.51], [-5.78, 0.22, 11.55], [-3.85, 1.68, 12.64], [-0.91, 5.32, 12.69], [-3.32, 5.88, 13.17], [-0.4, 2.18, 14.13], [-4.83, 2.28, 14.39], [-0.29, 4.33, 14.43], [-4.72, 4.44, 14.69], [-1.81, 0.73, 15.65], [-4.22, 1.29, 16.13], [-1.28, 4.94, 16.18], [-5.93, 6.39, 17.28], [-2.73, 3.08, 17.31], [-0.8, 1.63, 18.41], [-4.45, 4.6, 18.46], [-0.27, 4.04, 18.94], [-3.94, 1.13, 19.9], [-1.78, 1.03, 20.16], [-3.83, 5.59, 20.2], [-1.67, 5.48, 20.45], [-5.34, 2.57, 21.42], [-1.17, 2.01, 21.9], [-4.81, 4.98, 21.95], [-2.88, 3.53, 23.04], [-6.27, 0.22, 23.07], [-4.36, 1.65, 24.03], [-1.3, 5.24, 24.41], [-3.66, 5.92, 24.66], [-0.88, 2.06, 25.62], [-5.32, 2.18, 25.82], [-0.73, 4.17, 26.14], [-5.06, 4.32, 26.14], [-2.17, 0.45, 27.14], [-4.72, 0.89, 27.32], [-1.48, 4.63, 28.02], [-3.97, 4.7, 28.38], [-12.12, 6.54, 6.66], [-7.16, 1.67, 6.73], [-10.61, 4.67, 6.88], [-12.85, 3.82, 7.66], [-10.09, 1.17, 8.44], [-7.93, 1.03, 8.57], [-9.97, 5.61, 8.64], [-7.83, 5.49, 8.89], [-11.44, 2.57, 10.03], [-7.28, 2.0, 10.32], [-10.92, 4.99, 10.42], [-8.98, 3.53, 11.51], [-12.37, 0.22, 11.55], [-10.44, 1.68, 12.64], [-7.5, 5.32, 12.69], [-9.9, 5.88, 13.17], [-6.99, 2.18, 14.13], [-11.42, 2.28, 14.39], [-6.88, 4.33, 14.43], [-11.31, 4.44, 14.69], [-8.39, 0.73, 15.65], [-10.8, 1.29, 16.13], [-7.86, 4.94, 16.18], [-12.52, 6.39, 17.28], [-9.32, 3.08, 17.31], [-7.39, 1.63, 18.41], [-11.03, 4.6, 18.46], [-6.86, 4.04, 18.94], [-10.53, 1.13, 19.9], [-8.37, 1.03, 20.16], [-10.42, 5.59, 20.2], [-8.26, 5.48, 20.45], [-11.93, 2.57, 21.42], [-7.75, 2.01, 21.9], [-11.4, 4.98, 21.95], [-9.47, 3.53, 23.04], [-12.86, 0.22, 23.07], [-10.88, 1.6, 24.02], [-7.92, 5.35, 24.36], [-10.34, 5.83, 24.74], [-7.49, 2.28, 25.71], [-11.89, 2.1, 25.78], [-7.25, 4.4, 26.11], [-11.69, 4.23, 26.21], [-8.82, 0.8, 27.22], [-11.35, 0.85, 27.34], [-7.9, 5.16, 27.97], [-10.22, 4.45, 28.32], [-4.31, 4.91, 48.96], [-10.95, 5.17, 48.97], [-7.17, 3.88, 49.34], [-0.57, 6.57, 48.66], [-2.21, 4.9, 48.37], [-8.82, 5.05, 48.45], [-8.4, 0.49, 48.1], [-1.93, 2.79, 48.18], [-5.73, 4.11, 48.38], [-12.29, 5.74, 48.05], [-13.1, 2.15, 47.38], [-6.36, 0.74, 47.28], [-6.54, 5.13, 47.13], [-13.17, 4.44, 47.2], [-11.79, 0.31, 46.84], [-5.26, 2.68, 47.44], [-10.81, 2.78, 46.84], [-4.13, 0.37, 46.65], [-2.84, 4.57, 46.25], [-9.4, 5.21, 46.25], [-9.68, 0.88, 46.3], [-3.2, 2.37, 46.42], [-3.64, 5.89, 45.38], [-10.27, 3.83, 45.55], [-1.0, 2.4, 45.53], [-7.45, 0.56, 45.45], [-7.23, 4.84, 45.0], [-0.61, 4.74, 44.98], [-2.18, 6.39, 44.59], [-8.78, 3.04, 44.95], [-5.0, 5.43, 44.43], [-11.55, 4.17, 44.44], [-10.08, 0.84, 44.02], [-3.54, 2.15, 44.11], [-12.9, 6.48, 43.75], [-6.31, 3.15, 43.7], [-7.86, 1.44, 43.51], [-1.28, 1.53, 43.51], [-0.92, 3.81, 43.03], [-7.52, 5.77, 43.04], [-11.43, 0.47, 43.0], [-4.84, 2.48, 43.0], [-5.34, 5.53, 42.21], [-11.93, 4.03, 42.2], [-12.2, 1.81, 42.14], [-5.6, 1.14, 42.15], [-4.33, 3.56, 41.73], [-10.91, 5.99, 41.73], [-3.14, 6.01, 41.67], [-9.72, 3.58, 41.67], [-8.44, 1.16, 41.26], [-1.87, 1.82, 41.26], [-2.12, 4.04, 41.19], [-8.71, 5.55, 41.2], [-9.2, 2.49, 40.4], [-2.62, 0.48, 40.4], [-6.54, 5.77, 40.37], [-13.11, 3.8, 40.36], [-12.77, 1.52, 39.89], [-6.17, 1.44, 39.89], [-7.74, 3.09, 39.65], [-1.15, 6.42, 39.7], [-10.54, 2.14, 39.35], [-3.94, 0.87, 39.34], [-2.46, 4.12, 38.94], [-9.06, 5.39, 38.95], [-5.26, 3.17, 38.65], [-11.85, 6.46, 38.6], [-0.22, 4.74, 38.4], [-6.82, 4.83, 38.4], [-6.46, 0.5, 37.93], [-13.06, 2.47, 37.93], [-3.79, 3.77, 37.9], [-10.37, 5.78, 37.9], [-10.88, 2.22, 37.11], [-4.29, 0.72, 37.1], [-4.56, 5.11, 37.04], [-11.13, 4.45, 37.04], [-9.86, 0.26, 36.62], [-3.27, 2.69, 36.62], [-8.67, 2.7, 36.56], [-2.09, 0.28, 36.56], [-0.8, 4.46, 36.15], [-7.4, 5.13, 36.15], [-7.65, 0.74, 36.08], [-1.07, 2.25, 36.09], [-1.56, 5.8, 35.29], [-8.16, 3.79, 35.29], [-12.08, 2.46, 35.26], [-5.47, 0.49, 35.26], [-5.13, 4.83, 34.78], [-11.71, 4.74, 34.79], [-0.08, 6.46, 34.61], [-6.67, 3.1, 34.62], [-2.91, 5.42, 34.27], [-9.48, 4.15, 34.24], [-7.99, 0.79, 33.84], [-1.42, 2.16, 33.84], [-10.81, 6.37, 33.46], [-4.23, 3.22, 33.42], [-5.78, 1.41, 33.3], [-12.36, 1.54, 33.31], [-12.08, 3.87, 32.79], [-5.53, 5.7, 32.79], [-9.33, 0.46, 32.81], [-2.75, 2.48, 32.8], [-3.32, 5.43, 32.02], [-9.9, 4.1, 31.98], [-10.17, 1.86, 32.14], [-3.6, 1.08, 32.14], [-2.3, 3.47, 31.41], [-8.89, 6.08, 31.42], [-1.21, 5.97, 31.57], [-7.76, 3.59, 31.47], [-6.36, 1.09, 31.07], [-12.94, 1.86, 31.1], [-13.15, 4.13, 30.89], [-6.56, 5.44, 30.88], [-7.21, 2.43, 30.26], [-0.62, 0.5, 30.36], [-4.46, 5.94, 30.18], [-11.07, 3.56, 30.14], [-10.73, 1.41, 29.99], [-4.11, 1.49, 29.96], [-5.71, 3.26, 29.76], [-12.31, 6.21, 29.96], [-8.59, 1.84, 29.4], [-1.96, 1.1, 29.44]], "largest_force_eV_per_A": 0.021}, "notes_on_the_results": {"warnings": ["Ag₂SiS₃'s bare levels, and so the dipole, are those of its partly filled plane, and may be far from a real surface's. So may the line-up, where the crystals hardly bond.", "The joined cell has rearranged, moving an atom of Ag in Ag₂SiS₃ by 1.8 Å, and another search could end elsewhere."]}, "run_times": ["structure search with the learned potential PET-MAD and D3 (224 atoms): 862 s on 16 vCPUs (Intel Xeon).", "r²SCAN+rVV10 potentials and edges of a bulk crystal in our DFT code, 2 runs (24 to 32 atoms): 13 to 24 s each on 16 vCPUs (AMD EPYC, Intel Xeon).", "HSE06 band edges of a bulk crystal in our DFT code, 2 runs (24 to 32 atoms): 8 to 30 s each on 60 vCPUs (AMD EPYC).", "r²SCAN+rVV10 relaxation of a slab in our DFT code, 5 runs (96 to 224 atoms): 138 to 1,859 s each on 16 vCPUs (Intel Xeon).", "r²SCAN+rVV10 single point of a slab in our DFT code, 5 runs (96 to 224 atoms): 83 to 605 s each on 16 vCPUs (Intel Xeon)."]}